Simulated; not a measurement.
{"material": "amorphous Ge₃₇Te₆₃", "family": "chalcogenide glasses", "design": {"Ge": 37, "As": 0, "Sb": 0, "Si": 0, "Ga": 0, "chalcogens": {"Te": 100}}, "nominal_atomic_percent": {"Ge": 37, "Te": 63.0}, "method": "One small cell of this glass, which a learned potential quenched from the melt. r²SCAN-D3 in the DFT code relaxed the atoms without spin, in a cell whose volume the potential had set, and HSE06 was run on the result. A gap lies between a cell's highest filled and lowest empty levels at Γ. The gap without tail states leaves about four orbitals per hundred atoms out of each band. The formation energy is from the elements' crystals, with no correction. The quench is many orders of magnitude faster than any real melt's, and the glass has no hydrogen or pores, so a deposited film may be denser or lighter. This composition may crystallise or unmix when it is really melted. In tests r²SCAN-D3 lowered the potential's resting cells by 20 to 75 meV/atom, so the potential's structures are approximate.", "check_against_measurements": "None of these values has been checked against measurements.", "atoms_in_the_cell": {"Ge": 30, "Te": 51}, "shows_crystalline_order": false, "formation_energy_ev_per_atom": 0.048, "r2scan_gap_ev": 0.564, "r2scan_gap_without_tail_states_ev": 0.962, "hse06_gap_ev": 0.846, "hse06_gap_without_tail_states_ev": 1.292, "relaxation": {"converged": true, "steps": 23, "energy_change_ev": -2.738, "largest_force_left_ev_per_angstrom": 0.056}, "structure_from_the_learned_potential": {"cubic_cell_side_angstrom": 13.917, "positions_angstrom": {"Ge": [[7.959, 7.537, 9.21], [10.615, 0.819, 4.72], [2.668, 0.088, 11.037], [0.441, 12.675, 5.829], [13.283, 8.098, 12.47], [2.266, 9.521, 13.789], [5.438, 6.604, 13.725], [6.054, 1.991, 13.562], [0.722, 3.299, 6.53], [7.058, 9.598, 8.166], [3.699, 11.02, 6.831], [6.628, 13.052, 1.817], [2.962, 1.933, 1.429], [9.595, 8.182, 5.948], [4.457, 10.444, 3.129], [2.948, 5.836, 13.848], [6.094, 9.491, 1.477], [12.962, 1.492, 10.923], [6.055, 1.549, 10.18], [13.475, 6.201, 1.825], [9.773, 3.274, 9.858], [1.394, 1.085, 5.527], [3.862, 3.89, 4.728], [6.833, 1.974, 4.121], [7.28, 6.049, 12.094], [13.671, 11.828, 12.152], [11.229, 4.348, 12.952], [13.776, 3.63, 2.052], [5.933, 11.854, 10.646], [11.276, 11.345, 4.64]], "Te": [[7.5, 2.753, 8.431], [1.502, 5.013, 4.672], [4.402, 3.032, 11.539], [12.795, 4.145, 10.869], [1.75, 7.122, 11.826], [8.128, 1.312, 1.798], [4.592, 13.631, 8.983], [7.781, 4.436, 4.689], [8.302, 0.477, 5.848], [6.666, 7.044, 2.072], [13.81, 11.127, 3.808], [11.741, 11.461, 10.475], [2.52, 11.574, 1.787], [4.686, 3.756, 2.22], [13.74, 0.314, 13.17], [10.591, 0.7, 10.236], [4.38, 13.778, 0.333], [7.37, 9.476, 5.604], [1.17, 11.063, 7.708], [3.487, 8.984, 5.027], [5.97, 5.95, 9.841], [10.018, 7.396, 3.51], [12.659, 7.028, 4.162], [12.113, 3.586, 7.126], [11.556, 9.595, 6.825], [11.461, 6.79, 0.033], [10.875, 13.356, 2.568], [0.243, 7.369, 7.68], [2.789, 6.488, 8.079], [11.528, 2.668, 0.974], [2.122, 3.835, 8.704], [2.02, 7.377, 1.902], [0.788, 0.715, 9.132], [1.487, 3.482, 13.692], [7.39, 0.157, 11.943], [4.57, 9.581, 8.981], [3.962, 1.493, 5.779], [9.59, 6.217, 7.682], [12.553, 8.784, 10.059], [5.709, 12.469, 4.187], [11.454, 3.291, 4.456], [8.12, 11.044, 1.065], [8.157, 11.701, 9.134], [11.893, 13.349, 6.584], [13.228, 10.162, 0.215], [0.92, 1.058, 2.919], [5.047, 9.157, 12.99], [5.571, 5.416, 5.981], [8.955, 7.985, 11.572], [2.142, 11.26, 11.28], [8.658, 3.787, 12.414]]}}, "structure_relaxed_by_dft": {"cubic_cell_side_angstrom": 13.917, "positions_angstrom": {"Ge": [[7.999, 7.495, 8.942], [10.963, 0.902, 4.772], [2.171, 0.131, 11.549], [0.387, 12.891, 5.827], [13.023, 8.293, 12.503], [2.117, 9.871, 0.055], [5.18, 6.649, 13.408], [6.28, 1.898, 0.184], [0.939, 3.223, 6.787], [7.067, 9.454, 7.752], [3.87, 11.205, 6.575], [7.328, 12.707, 1.843], [2.751, 1.711, 0.783], [9.827, 7.916, 5.923], [4.806, 10.519, 3.071], [2.745, 6.057, 13.775], [6.247, 9.363, 1.334], [12.464, 1.571, 10.901], [5.879, 1.216, 10.657], [13.828, 6.666, 1.807], [9.126, 3.458, 9.745], [1.443, 1.189, 5.387], [4.055, 3.52, 4.59], [7.152, 1.95, 4.015], [6.907, 6.088, 11.682], [13.149, 11.974, 12.293], [10.982, 4.664, 12.954], [0.074, 4.008, 2.168], [5.911, 11.437, 10.347], [10.877, 11.494, 5.053]], "Te": [[7.055, 2.056, 8.582], [1.838, 4.898, 4.985], [4.697, 2.996, 12.141], [12.507, 4.226, 10.84], [1.478, 7.315, 11.843], [8.71, 1.056, 1.861], [4.12, 13.51, 9.634], [8.174, 4.41, 4.513], [8.647, 0.674, 5.842], [6.661, 6.806, 1.65], [13.402, 11.664, 3.687], [11.201, 11.441, 10.732], [2.947, 11.87, 1.862], [4.45, 3.497, 1.958], [12.965, 0.485, 13.277], [10.106, 0.97, 9.967], [5.364, 13.101, 0.01], [7.36, 8.546, 5.315], [1.319, 11.146, 7.456], [3.794, 9.037, 4.923], [6.201, 5.614, 9.205], [10.573, 6.954, 3.633], [13.165, 7.884, 3.986], [12.298, 3.588, 7.272], [11.324, 9.708, 6.957], [11.05, 7.12, 13.794], [11.217, 13.465, 2.529], [0.141, 6.912, 8.24], [2.756, 6.219, 8.747], [11.563, 3.249, 1.153], [2.172, 3.506, 9.106], [2.482, 7.35, 2.091], [0.478, 0.587, 9.434], [1.334, 3.807, 13.584], [7.619, 13.836, 12.179], [4.589, 9.537, 8.67], [3.993, 1.118, 5.653], [10.007, 6.217, 7.9], [12.679, 9.03, 9.988], [6.391, 12.264, 4.201], [11.654, 3.434, 4.557], [8.562, 10.568, 1.028], [7.711, 11.886, 8.352], [11.911, 13.424, 6.81], [12.936, 10.261, 0.404], [0.806, 1.385, 2.803], [4.84, 9.282, 13.013], [5.697, 5.37, 5.373], [8.369, 8.228, 11.394], [1.686, 11.362, 11.498], [8.401, 3.982, 12.55]]}}, "run_times": ["a learned potential's quench at 0.5 K/ps in LAMMPS, 4 melts to a run, 4 runs (400 atoms): 4,733 to 5,706 s each on 4 vCPUs (AMD EPYC).", "a learned potential's quench of 6 small cells in LAMMPS (81 atoms): 186 s on 4 vCPUs (AMD EPYC).", "r²SCAN-D3 relaxation, 6 runs (81 atoms): 121 to 248 s each on 16 vCPUs (AMD EPYC).", "r²SCAN-D3 single point, 6 runs (81 atoms): 9 to 16 s each on 16 vCPUs (AMD EPYC, Intel Xeon).", "HSE06 single point, 6 runs (81 atoms): 30 to 59 s each on 16 vCPUs (AMD EPYC, Intel Xeon)."]}